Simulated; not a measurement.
{"property": "nucleation of a metal on a surface: a small cluster, flat against heaped", "metal": "Ti", "atoms": 3, "substrate": "Cu(100)", "series": ["Ti clusters on Cu(100), by the number of atoms", "Clusters of 3 atoms on Cu(100), by the metal", "Clusters of 3 Ti atoms, by the substrate"], "slab": "The slab was cut from the bulk crystal, and its lowest 32 atoms are held. Its cell has 80 atoms.", "method": "Plane-wave PAW DFT, with a dipole correction, a 3×3 k-mesh and 0.15 eV of Gaussian smearing, from which the energies are extrapolated to none. r²SCAN+rVV10 (cutoff 450 eV) chose the structures. RPBE (420 eV) and PBEsol (420 eV) relaxed those again wherever they give a value, with no wider search. Each of these has its own lattice constant. In the DFT code each final energy had a search for lower electronic states with collinear spins, which doesn't try every magnetic order. There is no spin–orbit, zero-point or thermal term, and no vibrations were calculated. The free atom is in each method's lowest state, which needn't be the real atom's.", "search": "The learned potentials PET-MAD-S v1.6.0 and PET-OMat-S v1.0.0 (with D3) relaxed 200 random, grown and altered starts, and any that split or came within 4.3 Å of its periodic image was dropped. r²SCAN+rVV10 at 450 eV on a 2×2 k-mesh shifted off Γ began to relax 4 of their low structures, and went on with 2, of which 1 had the full settings. A potential also chose some of the relaxations' steps, but every structure here ends on DFT's own forces (at most 0.06 eV/Å, or 0.08 in the other relaxed methods).", "definitions": "A cluster is heaped if an atom sits on top of others, or stands over 1.2 Å above one and clearly further from the slab, so an upright one counts. Any other is called flat, and can be tilted, puckered or even three-dimensional. Either may be a saddle. One under which a bond of the slab has parted counts apart, as reacted. Reactions, alloying and defects weren't searched for. But for their difference, the energies are of the lower of flat and heaped, and a positive binding is a gain.", "known_errors": "This method missed our own marks against measurements. In r²SCAN+rVV10, dimers' binding on metals had a median error of 47% (0.09 eV; always guessing the measured median gives 34%), too strong in 6 of 14, with the right sign in 10 of 11 changes over 0.1 eV. Lone atoms' binding, nearly all on metals, had a median error of 26% (0.53 eV; always guessing the measured median gives 15%), too strong in 21 of 26, with the right sign in 48 of 62 changes over 0.1 eV. Whether the flat cluster of six is the lower gave the observed wetting in 50 of 59 pairs, and wrongly said 'wets' in 9 and 'does not wet' in 0, while guessing that metals alone are wetted gets 50. No nitride, silica or passivated face was among these. A search of twice the effort from another seed, on 25 random pairs of this sort, ended over 0.1 eV lower for 8 of 129 structures and as much higher for 1 (by at most 1.2 eV, or 11% of that one's binding against free atoms). It found 6 forms that the first hadn't, and missed 3. With a denser mesh (and a metal one layer thicker) or a wider sheet, the binding per atom of 12 clusters of four against free atoms moved by at most 0.09 eV (2%). Heaped less flat moved by at most 0.11 eV (10% of its mean size), but for one case whose new search missed the lowest heap, by 2.0 eV.", "energies_eV": {"binding per atom, against lone adatoms": {"r²SCAN+rVV10": 0.55, "RPBE": 0.69, "PBEsol": 0.69}, "binding of the last atom, against a lone adatom": {"r²SCAN+rVV10": 1.01, "RPBE": 1.2, "PBEsol": 1.16}, "energy per atom over the bulk metal": {"r²SCAN+rVV10": 0.88, "RPBE": 1.04, "PBEsol": 1.0}, "binding per atom, against free atoms": {"r²SCAN+rVV10": 4.0, "RPBE": 3.77, "PBEsol": 4.82}}, "agreement_on_the_sign": {"binding per atom, against lone adatoms": "all 3 methods agree"}, "forms_not_found": {"heaped": "Of the heaped structures that r²SCAN+rVV10 followed, 1 became flat."}, "structures_in_r²SCAN+rVV10": {"surface_cell_ang": [[10.07, 0.0], [0.0, 10.07]], "flat": {"shape": "planar", "raised_atoms": 0, "distances_between_neighbours_ang": [2.47, 2.48, 2.93], "each_atom's_nearest_in_the_slab_ang": ["Cu 2.54, Cu 2.56, Cu 2.56, Cu 2.72", "Cu 2.47, Cu 2.58, Cu 2.67, Cu 2.78", "Cu 2.47, Cu 2.58, Cu 2.67, Cu 2.78"], "heights_over_the_clean_slab's_highest_atom_but_H_ang": [1.84, 1.9, 1.9], "largest_move_of_a_slab_atom_but_H_ang": 0.12, "bader_charge_e": 2.07, "atoms'_Hirshfeld_moments_muB": [1.2, 1.4, 1.4], "moment_of_the_cell_muB": 4.1, "work_function_eV": 3.54, "binding_within_the_cluster_lifted_off_and_frozen_eV": 3.38, "binding_of_that_frozen_cluster_to_the_slab_eV": 8.61, "distance_to_its_periodic_image_ang": 7.6, "atoms_from_its_middle_ang": ["Ti -0.94 -0.94 -0.04", "Ti -0.56 1.50 0.02", "Ti 1.51 -0.56 0.02"], "nearest_slab_atoms_ang": ["Cu 0.41 0.41 -1.97", "Cu -2.16 -2.16 -1.91", "Cu -2.20 0.43 -1.80", "Cu 0.43 -2.20 -1.80", "Cu 2.93 0.42 -1.89", "Cu 0.42 2.93 -1.89", "Cu -2.09 2.91 -1.83", "Cu 2.91 -2.09 -1.83"]}}, "lone_adatom": {"binding_against_the_free_atom_eV": {"r²SCAN+rVV10": 3.45, "RPBE": 3.08, "PBEsol": 4.13}, "in_r²SCAN+rVV10": {"each_atom's_nearest_in_the_slab_ang": ["Cu 2.51, Cu 2.52, Cu 2.53, Cu 2.54"], "heights_over_the_clean_slab's_highest_atom_but_H_ang": [1.76], "largest_move_of_a_slab_atom_but_H_ang": 0.06, "bader_charge_e": 0.95, "atoms'_Hirshfeld_moments_muB": [1.9], "moment_of_the_cell_muB": 2.3, "work_function_eV": 3.79}}, "free_atom's_unpaired_electrons": {"r²SCAN+rVV10": 4.0, "RPBE": 3.7, "PBEsol": 4.0}, "bulk_metal_cohesive_energy_eV": {"r²SCAN+rVV10": 4.87, "RPBE": 4.81, "PBEsol": 5.82}, "clean_slab_in_r²SCAN+rVV10": {"work_function_eV": 4.6}, "other_runs": "Those of the lone adatom, the clean slab and the other references are in this pair's record of two atoms, and each smaller cluster's in its own.", "run_times": ["search for a cluster's structures on the learned potential PET-MAD-S v1.6.0 (83 atoms): 421 s on 8 vCPUs (AMD EPYC).", "search for a cluster's structures on the learned potential PET-OMat-S v1.0.0 (83 atoms): 353 s on 8 vCPUs (AMD EPYC).", "r²SCAN+rVV10 points of a first look at a cluster (first steps chosen on PET-MAD-S v1.6.0, corrected to them), in the DFT code, 2 runs (83 atoms): 360 to 925 s each on 8 vCPUs (Intel Xeon).", "r²SCAN+rVV10 points of a first look at a cluster (first steps chosen on PET-OMat-S v1.0.0, corrected to them), in the DFT code, 2 runs (83 atoms): 329 to 640 s each on 8 vCPUs (AMD EPYC, Intel Xeon).", "r²SCAN+rVV10 points that relax a cluster (first steps chosen on PET-OMat-S v1.0.0, corrected to them), in the DFT code (83 atoms): 3,585 s on 8 vCPUs (Intel Xeon).", "r²SCAN+rVV10 points that relax a cluster, with the search for lower states (first steps chosen on PET-MAD-S v1.6.0, corrected to them), in the DFT code (83 atoms): 2,000 s on 16 vCPUs (Intel Xeon 6975P-C).", "RPBE points that relax a cluster, with the search for lower states (first steps chosen on PET-MAD-S v1.6.0, corrected to them), in the DFT code (83 atoms): 1,434 s on 16 vCPUs (Intel Xeon).", "PBEsol points that relax a cluster, with the search for lower states (first steps chosen on PET-MAD-S v1.6.0, corrected to them), in the DFT code (83 atoms): 741 s on 16 vCPUs (Intel Xeon).", "r²SCAN+rVV10 single points of a cluster lifted off its slab, with the search for lower states, in the DFT code (3 atoms): 582 s on 8 vCPUs (AMD EPYC 9755)."]}